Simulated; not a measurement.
{"material": "amorphous Sb₂₂S₅₃.₈Se₂₄.₂", "family": "chalcogenide glasses", "design": {"Ge": 0, "As": 0, "Sb": 22, "Si": 0, "Ga": 0, "chalcogens": {"S": 69, "Se": 31}}, "nominal_atomic_percent": {"Sb": 22, "S": 53.82, "Se": 24.18}, "method": "One small cell of this glass. Two learned potentials were used, both NEPs fitted to r²SCAN-D3. The second is the first, fitted further with 1,739 structures of Sb with S, Se or Te. The second quenched this cell from the melt, at the density of its own larger glasses. The first's quench, which is also among the runs, only gave the glass's own record its density. r²SCAN-D3 in the DFT code relaxed the atoms without spin, with the volume held, and HSE06 was run on the result. A gap lies between a cell's highest filled and lowest empty levels at Γ. The gap without tail states leaves about four orbitals per hundred atoms out of each band. The formation energy is from the elements' crystals, with no correction. The quench is many orders of magnitude faster than any real melt's, and the glass has no hydrogen or pores, so a deposited film may be denser or lighter. This composition may crystallise or unmix when it is really melted. The potentials' structures are approximate, which can leave the gaps a little too narrow, and the second's haven't been compared with measurements. No glass with Sb and without Ge was compared with measurements.", "check_against_measurements": "None of these values has been checked against measurements.", "atoms_in_the_cell": {"S": 44, "Sb": 18, "Se": 20}, "shows_crystalline_order": false, "formation_energy_ev_per_atom": -0.04, "r2scan_gap_ev": null, "r2scan_gap_without_tail_states_ev": 1.751, "hse06_gap_ev": null, "hse06_gap_without_tail_states_ev": 2.339, "relaxation": {"converged": true, "largest_force_left_ev_per_angstrom": 0.029}, "structure_from_the_learned_potential": {"cubic_cell_side_angstrom": 13.314, "positions_angstrom": {"S": [[3.807, 6.74, 3.687], [11.345, 7.803, 7.141], [1.4, 5.691, 12.914], [4.571, 5.42, 8.359], [8.04, 4.664, 7.496], [8.104, 1.963, 5.183], [4.887, 10.863, 10.992], [5.921, 9.507, 1.98], [13.174, 7.652, 8.061], [13.036, 2.702, 11.308], [10.909, 10.578, 2.893], [7.666, 6.048, 2.531], [10.22, 11.451, 8.796], [0.47, 7.42, 0.101], [3.695, 4.706, 4.008], [4.769, 7.044, 0.08], [0.955, 4.49, 1.305], [7.553, 2.86, 12.915], [1.881, 9.804, 10.183], [4.299, 11.183, 3.955], [0.91, 6.995, 5.147], [12.2, 9.891, 4.334], [1.774, 1.536, 8.983], [8.856, 5.275, 4.036], [8.497, 1.165, 9.866], [5.169, 5.803, 11.854], [0.673, 10.709, 0.254], [2.523, 10.394, 1.084], [7.568, 7.501, 9.767], [9.818, 1.501, 8.348], [7.714, 9.006, 8.413], [2.067, 12.91, 9.661], [11.849, 7.268, 12.654], [11.671, 12.828, 12.02], [2.228, 2.938, 1.079], [1.871, 7.315, 3.346], [3.902, 12.233, 5.687], [6.242, 0.589, 2.212], [12.497, 12.945, 6.49], [4.176, 10.838, 7.194], [8.224, 8.093, 6.623], [6.572, 8.214, 5.415], [1.671, 2.788, 10.645], [2.89, 9.31, 6.767]], "Sb": [[1.933, 10.598, 3.493], [0.669, 13.104, 13.007], [7.874, 9.249, 3.525], [8.481, 2.577, 1.929], [11.803, 0.061, 8.872], [8.89, 5.745, 0.307], [5.193, 12.323, 0.533], [0.789, 9.987, 7.989], [4.522, 13.155, 10.11], [4.47, 3.749, 1.84], [6.319, 3.819, 9.019], [12.315, 4.842, 10.185], [11.795, 7.402, 4.728], [0.596, 1.448, 5.694], [6.986, 4.183, 5.363], [4.888, 7.326, 9.859], [10.02, 12.661, 4.021], [9.71, 2.339, 11.829]], "Se": [[5.114, 2.202, 7.275], [11.123, 9.901, 10.081], [6.607, 8.356, 0.215], [6.933, 0.808, 6.667], [11.142, 4.097, 6.099], [9.64, 0.272, 1.616], [11.01, 10.779, 12.301], [10.519, 7.673, 1.052], [7.711, 11.615, 4.583], [4.669, 1.627, 3.311], [7.576, 12.393, 12.766], [10.639, 3.96, 1.062], [9.762, 4.594, 10.513], [2.116, 7.64, 10.401], [12.9, 0.435, 1.996], [12.684, 3.561, 7.818], [11.996, 2.703, 4.367], [1.412, 13.307, 3.431], [7.119, 11.025, 10.919], [4.141, 0.928, 12.444]]}}, "structure_relaxed_by_dft": {"cubic_cell_side_angstrom": 13.314, "positions_angstrom": {"S": [[3.383, 6.883, 3.916], [11.177, 7.694, 7.42], [1.175, 5.684, 13.065], [4.627, 5.415, 8.155], [8.289, 4.706, 7.257], [8.162, 1.964, 4.952], [5.07, 10.641, 10.989], [5.434, 9.278, 2.18], [13.004, 7.531, 8.355], [13.179, 2.559, 11.325], [10.684, 10.447, 2.883], [7.589, 5.89, 2.3], [10.34, 11.333, 8.58], [0.416, 7.526, 0.083], [3.448, 4.818, 4.012], [4.407, 6.976, 13.244], [0.773, 4.57, 1.538], [7.852, 2.828, 12.741], [1.818, 9.353, 10.455], [4.202, 11.344, 4.174], [0.632, 7.208, 5.466], [11.97, 9.803, 4.365], [2.021, 1.331, 9.148], [8.832, 5.364, 3.884], [8.896, 1.19, 9.833], [5.166, 5.847, 11.749], [0.257, 10.66, 0.636], [2.189, 10.512, 1.352], [7.514, 7.348, 9.787], [10.255, 1.534, 8.324], [7.703, 8.878, 8.43], [2.231, 12.68, 9.79], [11.907, 7.671, 12.441], [11.643, 12.983, 11.902], [2.035, 3.051, 1.179], [1.486, 7.498, 3.562], [3.834, 12.04, 6.079], [6.257, 0.838, 1.881], [12.456, 13.032, 6.116], [4.173, 10.421, 7.326], [8.215, 8.15, 6.6], [6.479, 7.868, 5.449], [1.871, 2.513, 10.818], [2.722, 9.042, 6.912]], "Sb": [[1.789, 10.952, 3.765], [0.232, 13.075, 0.181], [7.517, 8.995, 3.496], [8.626, 2.737, 1.769], [12.047, 13.132, 8.583], [8.955, 5.829, 0.141], [5.007, 12.778, 0.218], [0.756, 9.807, 8.311], [4.746, 12.704, 9.673], [4.295, 3.967, 1.862], [6.558, 4.103, 8.874], [12.738, 4.793, 10.177], [11.552, 7.379, 4.97], [0.938, 1.273, 5.598], [7.053, 4.221, 5.245], [4.829, 7.34, 9.677], [9.7, 12.392, 4.066], [10.018, 2.539, 11.597]], "Se": [[5.395, 2.313, 7.273], [11.153, 9.989, 10.126], [6.095, 8.487, 0.239], [7.155, 0.91, 6.685], [11.604, 3.734, 6.289], [9.806, 0.29, 1.56], [10.543, 11.091, 12.131], [10.366, 7.975, 0.706], [7.388, 11.402, 4.512], [4.851, 1.842, 3.248], [7.394, 11.721, 0.06], [10.717, 4.175, 1.102], [10.15, 4.778, 10.231], [2.144, 7.166, 10.301], [12.139, 0.544, 2.269], [0.15, 4.078, 7.76], [12.88, 3.203, 4.427], [1.534, 0.24, 3.255], [7.249, 11.11, 11.091], [5.172, 1.113, 11.551]]}}, "notes_on_the_results": {"why_null": "Values of r2scan_gap_ev and hse06_gap_ev that aren't known to be sound are left out."}, "run_times": ["the first learned potential's quench at 0.5 K/ps in LAMMPS, 4 melts to a run, 4 runs (399 to 401 atoms): 4,946 to 6,105 s each on 4 vCPUs (AMD EPYC, Intel Xeon).", "the second learned potential's quench at 0.5 K/ps in LAMMPS, 16 melts to a run: 7,625 s on 16 vCPUs (AMD EPYC).", "the second learned potential's quench of small cells in LAMMPS, 6 cells to a run: 125 s on 8 vCPUs (AMD EPYC).", "r²SCAN-D3 relaxation of the atoms in the DFT code, 6 cells to a run: 301 s on 16 vCPUs (AMD EPYC).", "HSE06 single point, 6 cells to a run: 130 s on 16 vCPUs (AMD EPYC).", "r²SCAN-D3 single point, 6 cells to a run: 70 s on 16 vCPUs (Intel Xeon)."]}